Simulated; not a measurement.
{"material": "Fd-3m ZnAl₂S₄(110) on Fd-3m Ca₂Nb₂O₇(110)", "family": "junctions of semiconductors and insulators", "design": {"substrate": "Ca2Nb2O7", "film": "ZnAl2S4", "fit": 1}, "method": "One abrupt interface between two stoichiometric slabs in vacuum, at 0 K, with the film strained to the substrate. Indices are on the axes of each space group's standard setting. Each crystal was relaxed beforehand in r²SCAN+rVV10 in VASP. The learned potential PET-MAD ranked its faces and endings, and with D3 chose the arrangement, and but for magnetic metals and some other magnets set the film's thinning and inner displacements and each slab's far face, which DFT holds as they are. r²SCAN+rVV10 in our DFT code (PAW, 480 eV, dipole correction) relaxed up to 6 Å on each side of the interface, and the same atoms of each slab alone, for up to three pairs of endings. The values are those of the pair with the highest work of separation less the cost of its two cuts, which is the potential's less what the bare slabs gain in DFT. Band edges are those of the unstrained bulk crystals in HSE06, plus any spin–orbit shift from r²SCAN in VASP, lined up by the atoms' potentials in each slab's middle, and followed to the interface along any field there.", "check_against_measurements": {"summary": "The valence offsets were compared with published measurements on 103 pairs, whatever face was measured, and the conduction offsets on 40, many of them derived from measured gaps. They were 0.91 and 0.93 eV off (root mean square). Half of the valence offsets were within 0.38 eV, but 19 missed by over 1 eV, and the worst by 3.9 eV. Sorted afterwards, those with a face that is said to be made neutral by a partly filled plane, or with a warning of a field, did no better than predicting no change, and those with a gap of over 6 eV were about 1.2 eV off. The work and the dipole are unchecked. About a fifth of the library was added after this comparison: most of its magnets, ordered alloys and semimetals, every crystal of over 24 atoms, and those with Pr, Nd or a noble gas.", "properties": {"valence offset": {"bar": "missed, with a mean error in a change of 0.92 eV, against a bar of 0.35 and 1.76 for predicting no change", "least_change_taken_as_resolved": "0.95 eV"}, "conduction offset": {"bar": "missed, with a mean error in a change of 0.70 eV, against a bar of 0.35 and 1.42 for predicting no change", "least_change_taken_as_resolved": "0.95 eV"}}}, "known_limit": "Our DFT code often warns that a k-mesh, which is shifted off Γ, lacks the crystal's symmetry. For 107 bulk crystals with that warning, the HSE06 gaps were within 0.1 eV of VASP's. Its effect on the slabs is untested.", "warnings": ["Nothing tests how far the two crystals would react in time, or whether this interface could be grown. Other faces, endings or oxygen contents can give very different values."], "caution": "Some of these results are doubtful; see the notes after them.", "substrate": {"formula": "Ca2Nb2O7", "space_group": "Fd-3m", "lattice_lengths_A": [10.415, 10.415, 10.415], "face": "(110)", "cells_in_the_ending": 1, "outer_planes_before_relaxing": "O₂, CaNb at 0.4 Å, O₂ at 0.8 Å, Ca₂Nb₂O₆ at 2.3 Å (the cut goes through a plane of O₄, and leaves it partly filled, with O₂)", "on_the_relaxed_bare_face": "each element's outermost atom lies at a depth of 0.0 Å for O, 0.5 Å for Nb and 0.5 Å for Ca", "hse06_gap_eV": 2.93, "r2scan_rvv10_gap_without_spin_orbit_coupling_eV": 2.0, "spin_orbit_coupling_included": true, "bare_ionisation_energy_eV": 6.07, "bare_electron_affinity_eV": 3.14}, "film": {"formula": "ZnAl2S4", "space_group": "Fd-3m", "lattice_lengths_A": [9.982, 9.982, 9.982], "face": "(110)", "cells_in_the_ending": 1, "outer_planes_before_relaxing": "AlS₂, Zn₂Al₂S₄ at 1.9 Å (the cut goes through a plane of Al₂S₄, and leaves it partly filled, with AlS₂)", "on_the_relaxed_bare_face": "each element's outermost atom lies at a depth of 0.0 Å for S, 0.7 Å for Al and 1.7 Å for Zn", "note": "The lattice lengths are the unstrained crystal's, and the bare levels the strained film's.", "hse06_gap_eV": 3.41, "r2scan_rvv10_gap_without_spin_orbit_coupling_eV": 2.87, "spin_orbit_coupling_included": true, "bare_ionisation_energy_eV": 7.57, "bare_electron_affinity_eV": 4.16}, "fit": "1 cell of ZnAl₂S₄(110) on 1 of Ca₂Nb₂O₇(110), with [1-10] along [1-10], in 76.7 Å² and 194 atoms; the film is strained by +4.3% and +4.3% in the plane and −2.2% along its normal", "values": {"valence_offset_eV": 0.03, "conduction_offset_eV": 0.52, "work_of_separation_J_per_m2": 0.81, "shortest_distance_across_A": 1.77, "interface_dipole_eV": 1.54, "alignment": "between types I and II, as the two valence edges are nearly level"}, "standard_errors": {}, "definitions": {"valence_offset_eV": "The film's valence edge less the substrate's.", "conduction_offset_eV": "The film's conduction edge less the substrate's.", "work_of_separation_J_per_m2": "The energy to part the interface into two relaxed slabs, with the film still strained.", "shortest_distance_across_A": "The shortest distance between an atom of the substrate and one of the film.", "interface_dipole_eV": "How far joining raises the film's levels against the substrate's, from where a common vacuum level puts them."}, "search": ["the learned potential PET-MAD, with D3's dispersion, relaxed 32 placings, and has a work of separation of 0.82 J/m² for this one", "Ca₂Nb₂O₇ ends, before relaxing and in one cell of its face, in O₂, CaNb at 0.4 Å, O₂ at 0.8 Å, Ca₂Nb₂O₆ at 2.3 Å (the cut goes through a plane of O₄, and leaves it partly filled, with O₂)", "ZnAl₂S₄ ends, before relaxing and in one cell of its face, in AlS₂, Zn₂Al₂S₄ at 1.9 Å (the cut goes through a plane of Al₂S₄, and leaves it partly filled, with AlS₂)"], "other_endings": [], "bonding": "shortest distance across 1.77 Å (Al–O, the film's atom first); contacts within 1.17 times their covalent radii and 0.7 Å of both atoms' shortest: Al–O 1.3 per nm² at 1.77 Å, Zn–O 1.3 per nm² at 1.97 Å, S–Nb 1.3 per nm² at 2.48 Å, S–Ca 1.3 per nm² at 2.82 Å", "structure": {"cell_A": [[7.365, 0.0, 0.0], [0.0, 10.415, 0.0], [0.0, 0.0, 56.0]], "symbols": "O O Ca Nb O O Ca Ca Nb Nb O O O O O O O O O O Ca Ca Nb Nb O O O O Ca Ca Nb Nb O O O O O O O O O O Ca Ca Nb Nb O O O O Ca Ca Nb Nb O O O O O O O O O O Ca Ca Nb Nb O O O O Ca Ca Nb Nb O O O O O O O O O O Ca Ca Nb Nb O O O O Ca Ca Nb Nb O O O O O O O O Ca Nb O O S Al S Zn Zn Al Al S S S S S S Al Al S S Zn Zn Al Al S S S S S S Al Al S S Zn Zn Al Al S S S S S S Al Al S S Zn Zn Al Al S S S S S S Al Al S S Zn Zn Al Al S S S S S S Al Al S S Zn Zn Al Al S S S S S Al S", "substrate_atoms": 110, "positions_from_the_learned_potential_A": [[5.86, 2.87, 7.44], [1.49, 2.87, 7.44], [3.67, 4.01, 7.99], [7.36, 3.79, 7.94], [1.39, 5.42, 8.21], [5.99, 5.42, 8.21], [1.87, 1.32, 9.65], [5.48, 1.32, 9.65], [1.74, 6.42, 9.76], [5.61, 6.42, 9.76], [3.68, 2.78, 9.72], [7.36, 0.31, 9.92], [0.0, 7.29, 9.67], [3.68, 6.15, 9.39], [0.0, 3.28, 9.75], [3.68, 10.12, 9.71], [1.47, 5.23, 11.15], [2.25, 7.93, 10.92], [5.12, 7.93, 10.92], [5.89, 5.23, 11.15], [0.0, 9.17, 11.46], [3.68, 3.81, 11.68], [7.36, 3.81, 11.64], [3.68, 9.24, 11.3], [5.9, 2.68, 11.95], [5.1, 0.07, 11.98], [2.26, 0.07, 11.97], [1.46, 2.67, 11.95], [5.52, 6.51, 13.38], [1.84, 6.51, 13.38], [5.52, 1.3, 13.38], [1.84, 1.3, 13.38], [0.0, 7.81, 13.38], [3.68, 5.21, 13.38], [3.68, 2.01, 13.38], [0.0, 0.6, 13.38], [3.68, 8.41, 13.38], [0.0, 4.61, 13.38], [5.1, 0.0, 14.8], [5.94, 2.6, 14.8], [1.42, 2.6, 14.8], [2.26, 0.0, 14.8], [3.68, 3.91, 15.22], [0.0, 9.11, 15.22], [3.68, 9.11, 15.22], [0.0, 3.91, 15.22], [2.26, 7.81, 15.64], [1.42, 5.21, 15.64], [5.94, 5.21, 15.64], [5.1, 7.81, 15.64], [1.84, 1.3, 17.06], [5.52, 1.3, 17.06], [1.84, 6.51, 17.06], [5.52, 6.51, 17.06], [3.68, 2.6, 17.06], [0.0, 0.0, 17.06], [0.0, 7.22, 17.06], [3.68, 5.8, 17.06], [0.0, 3.2, 17.06], [3.68, 9.82, 17.06], [1.42, 5.21, 18.48], [2.26, 7.81, 18.48], [5.1, 7.81, 18.48], [5.94, 5.21, 18.48], [0.0, 9.11, 18.91], [3.68, 3.91, 18.91], [0.0, 3.91, 18.91], [3.68, 9.11, 18.91], [5.94, 2.6, 19.33], [5.1, 0.0, 19.33], [2.26, 0.0, 19.33], [1.42, 2.6, 19.33], [5.48, 6.61, 20.67], [1.89, 6.62, 20.68], [5.43, 1.28, 20.69], [1.79, 1.23, 20.7], [7.36, 7.84, 20.74], [3.68, 5.24, 20.72], [3.67, 2.08, 20.73], [7.35, 0.64, 20.73], [3.68, 8.47, 20.73], [0.01, 4.61, 20.78], [5.08, 0.07, 22.13], [5.91, 2.64, 22.18], [1.46, 2.64, 22.2], [2.28, 0.06, 22.13], [3.67, 3.83, 22.44], [0.0, 9.14, 22.63], [3.68, 9.24, 22.83], [7.36, 3.77, 22.54], [2.23, 7.94, 23.08], [1.55, 5.23, 22.96], [5.86, 5.26, 22.91], [5.13, 7.95, 23.11], [1.84, 1.33, 24.36], [5.48, 1.31, 24.25], [1.8, 6.44, 24.3], [5.66, 6.45, 24.28], [3.74, 2.88, 24.53], [7.34, 0.3, 24.07], [0.02, 7.31, 24.41], [3.71, 6.29, 24.77], [7.29, 3.37, 24.45], [3.68, 10.11, 24.41], [1.3, 5.37, 25.76], [6.03, 5.34, 25.76], [3.95, 4.3, 26.17], [0.08, 3.86, 26.35], [5.96, 3.4, 27.42], [0.93, 2.05, 26.4], [5.61, 9.02, 48.56], [5.61, 6.99, 47.8], [5.61, 4.59, 48.13], [5.61, 0.19, 46.84], [1.92, 7.76, 46.01], [4.05, 4.03, 46.38], [7.16, 4.03, 46.38], [0.03, 6.57, 46.4], [0.12, 1.78, 46.69], [3.82, 6.57, 46.4], [3.72, 1.78, 46.69], [5.6, 4.33, 44.7], [1.92, 4.07, 45.13], [1.92, 1.63, 45.17], [5.6, 6.84, 44.68], [5.6, 9.27, 44.74], [1.92, 9.59, 44.76], [1.92, 5.45, 43.16], [5.6, 2.67, 42.98], [0.06, 9.47, 43.11], [3.78, 9.47, 43.11], [3.59, 1.47, 43.14], [3.86, 6.94, 43.06], [0.25, 1.46, 43.15], [7.34, 6.94, 43.06], [1.92, 9.51, 41.5], [5.6, 9.29, 41.5], [5.6, 6.79, 41.39], [1.92, 1.59, 41.38], [1.92, 4.08, 41.27], [5.6, 4.3, 41.27], [5.6, 0.32, 39.66], [1.92, 8.06, 39.66], [3.76, 4.19, 39.66], [0.08, 4.19, 39.66], [7.3, 6.67, 39.66], [0.22, 1.71, 39.66], [3.9, 6.67, 39.66], [3.62, 1.71, 39.66], [5.6, 4.3, 38.05], [1.92, 4.08, 38.05], [1.92, 1.59, 37.93], [5.6, 6.79, 37.93], [5.6, 9.29, 37.82], [1.92, 9.51, 37.81], [1.92, 5.53, 36.21], [5.6, 2.85, 36.21], [0.08, 9.4, 36.21], [3.76, 9.4, 36.21], [3.62, 1.46, 36.21], [3.9, 6.92, 36.21], [0.22, 1.46, 36.21], [7.3, 6.92, 36.21], [1.92, 9.51, 34.6], [5.6, 9.29, 34.6], [5.6, 6.79, 34.48], [1.92, 1.59, 34.48], [1.92, 4.08, 34.36], [5.6, 4.3, 34.36], [5.6, 0.28, 32.69], [1.91, 7.89, 32.89], [3.76, 4.21, 32.75], [0.07, 4.22, 32.75], [7.26, 6.65, 32.73], [0.2, 1.73, 32.81], [3.92, 6.65, 32.73], [3.64, 1.72, 32.76], [5.58, 4.32, 31.04], [1.92, 4.1, 31.21], [1.92, 1.65, 31.11], [5.56, 6.79, 30.8], [5.55, 9.28, 30.79], [1.91, 9.53, 31.17], [1.88, 5.81, 29.48], [5.59, 2.8, 29.25], [0.29, 9.26, 29.54], [3.45, 9.3, 29.46], [3.62, 1.37, 29.27], [3.84, 7.02, 29.16], [0.08, 1.32, 29.55], [7.28, 7.01, 29.21], [1.82, 9.57, 27.74], [1.64, 1.53, 27.92], [1.87, 3.95, 28.07]], "relaxed_positions_A": [[5.86, 2.87, 7.44], [1.49, 2.87, 7.44], [3.67, 4.01, 7.99], [7.36, 3.79, 7.94], [1.39, 5.42, 8.21], [5.99, 5.42, 8.21], [1.87, 1.32, 9.65], [5.48, 1.32, 9.65], [1.74, 6.42, 9.76], [5.61, 6.42, 9.76], [3.68, 2.78, 9.72], [7.36, 0.31, 9.92], [0.0, 7.29, 9.67], [3.68, 6.15, 9.39], [0.0, 3.28, 9.75], [3.68, 10.12, 9.71], [1.47, 5.23, 11.15], [2.25, 7.93, 10.92], [5.12, 7.93, 10.92], [5.89, 5.23, 11.15], [0.0, 9.17, 11.46], [3.68, 3.81, 11.68], [7.36, 3.81, 11.64], [3.68, 9.24, 11.3], [5.9, 2.68, 11.95], [5.1, 0.07, 11.98], [2.26, 0.07, 11.97], [1.46, 2.67, 11.95], [5.52, 6.51, 13.38], [1.84, 6.51, 13.38], [5.52, 1.3, 13.38], [1.84, 1.3, 13.38], [0.0, 7.81, 13.38], [3.68, 5.21, 13.38], [3.68, 2.01, 13.38], [0.0, 0.6, 13.38], [3.68, 8.41, 13.38], [0.0, 4.61, 13.38], [5.1, 0.0, 14.8], [5.94, 2.6, 14.8], [1.42, 2.6, 14.8], [2.26, 0.0, 14.8], [3.68, 3.91, 15.22], [0.0, 9.11, 15.22], [3.68, 9.11, 15.22], [0.0, 3.91, 15.22], [2.26, 7.81, 15.64], [1.42, 5.21, 15.64], [5.94, 5.21, 15.64], [5.1, 7.81, 15.64], [1.84, 1.3, 17.06], [5.52, 1.3, 17.06], [1.84, 6.51, 17.06], [5.52, 6.51, 17.06], [3.68, 2.6, 17.06], [0.0, 0.0, 17.06], [0.0, 7.22, 17.06], [3.68, 5.8, 17.06], [0.0, 3.2, 17.06], [3.68, 9.82, 17.06], [1.42, 5.21, 18.48], [2.26, 7.81, 18.48], [5.1, 7.81, 18.48], [5.94, 5.21, 18.48], [0.0, 9.11, 18.91], [3.68, 3.91, 18.91], [0.0, 3.91, 18.91], [3.68, 9.11, 18.91], [5.94, 2.6, 19.33], [5.1, 0.0, 19.33], [2.26, 0.0, 19.33], [1.42, 2.6, 19.33], [5.48, 6.62, 20.7], [1.89, 6.62, 20.7], [5.44, 1.27, 20.7], [1.8, 1.23, 20.71], [7.37, 7.83, 20.73], [3.68, 5.24, 20.73], [3.67, 2.06, 20.73], [7.35, 0.63, 20.72], [3.69, 8.47, 20.72], [0.01, 4.61, 20.78], [5.08, 0.07, 22.14], [5.91, 2.64, 22.18], [1.45, 2.63, 22.2], [2.28, 0.05, 22.13], [3.67, 3.83, 22.45], [0.0, 9.13, 22.63], [3.68, 9.21, 22.83], [7.36, 3.77, 22.54], [2.23, 7.92, 23.06], [1.55, 5.22, 22.97], [5.87, 5.25, 22.93], [5.14, 7.93, 23.07], [1.83, 1.31, 24.38], [5.49, 1.3, 24.27], [1.8, 6.44, 24.32], [5.66, 6.46, 24.3], [3.74, 2.88, 24.53], [7.34, 0.3, 24.06], [0.02, 7.31, 24.4], [3.71, 6.29, 24.78], [7.3, 3.36, 24.45], [3.68, 10.08, 24.41], [1.3, 5.36, 25.76], [6.03, 5.32, 25.74], [3.96, 4.29, 26.18], [0.09, 3.84, 26.36], [5.98, 3.42, 27.45], [0.9, 2.03, 26.41], [5.6, 9.01, 48.59], [5.6, 6.99, 47.83], [5.6, 4.58, 48.16], [5.6, 0.18, 46.87], [1.92, 7.75, 46.04], [4.04, 4.02, 46.41], [7.15, 4.02, 46.41], [0.02, 6.57, 46.43], [0.12, 1.78, 46.72], [3.81, 6.57, 46.43], [3.72, 1.78, 46.72], [5.6, 4.33, 44.72], [1.91, 4.07, 45.16], [1.92, 1.62, 45.2], [5.6, 6.84, 44.71], [5.59, 9.27, 44.77], [1.92, 9.58, 44.79], [1.92, 5.45, 43.19], [5.6, 2.67, 43.01], [0.06, 9.46, 43.14], [3.77, 9.46, 43.14], [3.58, 1.46, 43.17], [3.86, 6.93, 43.09], [0.24, 1.46, 43.17], [7.34, 6.93, 43.09], [1.91, 9.5, 41.53], [5.59, 9.29, 41.53], [5.6, 6.79, 41.42], [1.91, 1.58, 41.41], [1.91, 4.08, 41.3], [5.6, 4.29, 41.3], [5.6, 0.32, 39.69], [1.91, 8.05, 39.69], [3.75, 4.18, 39.69], [0.07, 4.19, 39.69], [7.29, 6.67, 39.69], [0.21, 1.7, 39.69], [3.9, 6.66, 39.69], [3.61, 1.71, 39.69], [5.6, 4.3, 38.08], [1.91, 4.08, 38.08], [1.91, 1.58, 37.96], [5.59, 6.79, 37.96], [5.59, 9.29, 37.85], [1.91, 9.5, 37.84], [1.91, 5.53, 36.24], [5.6, 2.84, 36.24], [0.07, 9.39, 36.24], [3.75, 9.39, 36.24], [3.61, 1.46, 36.24], [3.9, 6.91, 36.24], [0.21, 1.46, 36.24], [7.3, 6.91, 36.24], [1.91, 9.5, 34.63], [5.59, 9.29, 34.63], [5.6, 6.79, 34.51], [1.91, 1.58, 34.51], [1.91, 4.08, 34.39], [5.6, 4.29, 34.39], [5.6, 0.28, 32.73], [1.91, 7.89, 32.91], [3.75, 4.2, 32.78], [0.06, 4.21, 32.79], [7.25, 6.65, 32.75], [0.19, 1.72, 32.83], [3.92, 6.65, 32.75], [3.63, 1.72, 32.78], [5.57, 4.31, 31.07], [1.91, 4.09, 31.24], [1.9, 1.64, 31.13], [5.55, 6.78, 30.84], [5.54, 9.27, 30.81], [1.9, 9.53, 31.19], [1.86, 5.8, 29.51], [5.59, 2.79, 29.27], [0.28, 9.26, 29.56], [3.44, 9.3, 29.49], [3.62, 1.36, 29.27], [3.82, 7.02, 29.2], [0.07, 1.32, 29.56], [7.27, 7.01, 29.23], [1.8, 9.58, 27.76], [1.64, 1.54, 27.94], [1.89, 3.95, 28.07]], "largest_force_eV_per_A": 0.027}, "notes_on_the_results": {"warnings": ["Ca₂Nb₂O₇'s bare levels, and so the dipole, are those of its partly filled plane, and may be far from a real surface's. So may the line-up, where the crystals hardly bond.", "In the slab of ZnAl₂S₄, the elements' potentials have shifted from the bulk's by amounts that differ by 0.28 eV, and their mean places its edges.", "ZnAl₂S₄'s bare levels, and so the dipole, are those of its partly filled plane, and may be far from a real surface's. So may the line-up, where the crystals hardly bond."]}, "run_times": ["structure search with the learned potential PET-MAD and D3 (194 atoms): 656 s on 16 vCPUs (AMD EPYC).", "r²SCAN+rVV10 potentials and edges of a bulk crystal in our DFT code, 2 runs (14 to 22 atoms): 11 to 12 s each on 16 vCPUs (AMD EPYC, Intel Xeon).", "HSE06 band edges of a bulk crystal in our DFT code (22 atoms): 11 s on 60 vCPUs (AMD EPYC).", "HSE06 band edges of a bulk crystal in our DFT code (14 atoms): 12 s on 16 vCPUs (AMD EPYC).", "r²SCAN+rVV10 relaxation of a slab in our DFT code, 3 runs (84 to 194 atoms): 61 to 485 s each on 16 vCPUs (AMD EPYC).", "r²SCAN+rVV10 single point of a slab in our DFT code, 3 runs (84 to 194 atoms): 32 to 229 s each on 16 vCPUs (AMD EPYC)."]}